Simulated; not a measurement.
{"formula": "YNi4Sn6", "space_group": "I-42m", "property": "plasma frequency and Fermi velocity", "method": {"name": "r²SCAN", "program": "The DFT code and BoltzTraP2 26.3.1", "known_error": "In our tests on 28 metals, its plasma frequencies missed the measured ones by 13% in the median and were mostly too high, most of all in the magnets Fe and FeSn, at 1.7 and 2.6 times the measured."}, "notes": ["BoltzTraP2 interpolated the bands from 641 irreducible k-points. The sums over the Fermi surface are at 300 K, without spin–orbit coupling. The plasma frequency is Drude's, unscreened. All electrons are taken to have one mean free path λ, which isn't calculated. Correlations that make electrons heavier are left out."], "values": {"plasma_frequency_eV": 3.86, "rms_fermi_velocity_1e5_m_per_s": 5.06, "resistivity_times_mean_free_path_1e-16_ohm_m2": 17.7, "lowest_plasma_frequency_eV": 3.25, "highest_plasma_frequency_eV": 4.14, "resistivity_times_mean_free_path_along_best_axis_1e-16_ohm_m2": 15.5, "resistivity_times_mean_free_path_along_worst_axis_1e-16_ohm_m2": 24.8}, "structure": {"cell": {"a": 6.764, "c": 9.324}, "sites": [["Y", "2a", 0, 0, 0], ["Ni", "8i", 0.1766, 0.1766, 0.4284], ["Sn", "4c", 0, 0.5, 0], ["Sn", "8i", 0.1729, 0.1729, 0.7073]], "relaxed_in": "r²SCAN", "starting_structure": "a guess, made by putting other elements into a structure that a learned potential had relaxed, and scaling its cell"}, "ground_state": {"method": "r²SCAN", "program": "dft", "energy_above_hull_meV_per_atom": 89, "magnetic_order": "none"}, "notes_on_the_results": {"notes": ["The plasma frequency is 4.14 eV in the ab plane and 3.25 along c, with a root mean square of 3.86. On their own k-mesh, these sums have 0.43 states per eV and atom at the Fermi level.", "The resistivity times λ is 15.5 × 10⁻¹⁶ Ω m² in the ab plane and 24.8 along c, with a harmonic mean of 17.7."]}, "run_times": {"this_property": ["r²SCAN single point with band energies (11 atoms, 192 k-points, bands at 40 k-points): 23 s on 4 vCPUs (AMD EPYC).", "r²SCAN single point with band energies, 6 runs (11 atoms, 192 k-points): from 15 s (bands at 102 k-points) to 45 s (bands at 641 k-points) on 16 vCPUs, summing to 2.8 min.", "BoltzTraP2, band interpolation and Boltzmann transport, 4 runs (11 atoms, 7 bands): from 4 s (40 irreducible k-points) to 9 s (641 irreducible k-points) on 4 vCPUs (Intel Xeon), summing to 23 s.", "Together these used 48 vCPU-minutes."]}}